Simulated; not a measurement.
{"reaction": "IrCl(CO)3 + SiH3N(CH3)2 → Ir(N(CH3)2)(CO)3 + SiH3Cl", "what": "Exchange of ligands in the gas: Cl on Ir changes places with N(CH3)2 on the Si of SiH3N(CH3)2.", "about": "One reaction of two uncharged molecules in the gas. The first is a precursor for atomic layer or chemical vapour deposition, a fragment of one or the product of its earlier exchanges, and the other a co-reactant, etchant, by-product or radical that it may meet. Such reactions run where doses overlap, and are only analogues of those on a surface. The reaction was listed by rule, so the same pair may react faster in another way, and its molecules may never have been made. Each is taken as a monomer, though some, such as BH3 and many of Al's, dimerise. Formulas show which atoms are joined, and no multiple bonds.", "method": {"program": "PySCF 2.15.1, in Gaussian basis sets with density fitting. Elements beyond Kr have scalar-relativistic core potentials, and lighter ones no relativity.", "search": "The learned potential OrbMol-v2 searched each molecule's shapes, conformers and spins. It sought the path from random guesses with the bonds half made, and by drawing the free molecules together, and followed each saddle down on both sides. Isomers of one complex are taken to interconvert freely.", "structures": "The lowest few forms of each molecule and the lowest path's saddles were relaxed in ωB97X-D3(BJ), in def2-TZVP with def2-SVP on C and H. So were that path's intermediates, and the reactants' complex and the deepest one where the potential binds them by over 34 kJ/mol, in one whole spin. That functional also gave the harmonic vibrations (by finite differences), the dipoles, the Mayer bond orders and the Hirshfeld charges, whose free atoms are spherical, spin-restricted Hartree–Fock ones.", "energies": "Single points on those structures in def2-TZVPD, with no counterpoise correction. ωB97M-V is the main method, and each molecule has the spin that is lowest in it. Open shells are unrestricted, and so is a singlet saddle, pair's complex or molecule with a partly filled d shell, where ωB97X-D3(BJ) finds that lower. Those states were tested for stability only in that functional, from which the others start. The d⁰ molecules of Cr, Ru and Os were tested too, unless a doubt says otherwise, but are taken as open shells only where all four functionals prefer that by 8 kJ/mol or more, since exact exchange favours it. Other singlet molecules are restricted and untested. r²SCAN has no exact exchange, and usually puts barriers too low. Spin–orbit coupling is left out, but for the levels of free O, OH and halogen atoms, which are from separate first-order PBE0 runs in our DFT code.", "CCSD(T)": "On restricted Hartree–Fock orbitals with a frozen core, in def2-TZVPP, plus MP2's change on going to def2-QZVPP. It isn't extrapolated to a complete basis. Transition metals' outer s and p shells, and the d shells of Ga to Br and In to I, are correlated in these valence bases with no counterpoise correction, which overbinds their saddles and complexes (by up to 26 kJ/mol, or 39%, in a few tests in MP2).", "thermal_terms": "Ideal gases at 1 bar, of rigid rotors with unscaled harmonic vibrations, each in one conformer. The entropy of modes under about 100 cm⁻¹ is damped by Grimme's formula. All the methods share these terms.", "rates": "Transition-state theory from the free reactants over each saddle, with Eckart's tunnelling. That is in series with their meeting, as hard spheres 5 Å across, and with the products' parting, by detailed balance with such a meeting (or for a single product, with its falling apart at kT/h). They're forward rates, in the limit of high pressure, with any complex in a steady state. An error of 10 kJ/mol changes one eightfold at 300 °C. The shared entropies' error can be tenfold too, and isn't in the spread."}, "known_errors": ["Against measurements on small molecules, ωB97M-V missed three of our five marks. Its reaction enthalpies are off by 7 kJ/mol on average (8%) in 27 cases with no transition metal, which passed, and by 20 (24%) in 14 with one, which missed. Its 16 rates of abstraction are off threefold on average, which passed. Its 12 other rates are off twentyfold, and their changes between like cases by 106%, which missed. The worst are its only two of transition metals: Ti(NMe2)4 with NH3 is ten million times too slow, for no known reason, and Fe(CO)4 with H2, which changes spin, 20,000 times too fast. Its 20 activation energies are off by 7 kJ/mol (42%), which missed. In that order CCSD(T), which lacks that Ti case, is off by 6%, 16%, elevenfold, eightfold and 21%. Four more cases have no calculated rate. Nearly all the rates are of silanes and germanes, and none is of Mo, W, Ru, Rh or Ir, nor of an exchange between centres, a silylation, an addition to an oxo or a transfer of O.", "In 47 random cases with a rate, most of them small, a separate search from other random starts gave one over ten times higher in 1 (2%), by 300,000 times, and over ten times lower in 2.", "DFT refines only the potential's lowest saddle for a stage, unless that fails. "], "molecules": {"IrCl(CO)3": {"spin": "singlet", "reacting_bonds": ["Ir–Cl 2.33 Å, order 0.75"], "charges_e": ["Ir -0.00"], "dipole_D": 2.78, "symmetry_number": 2}, "SiH3N(CH3)2": {"spin": "singlet", "reacting_bonds": ["Si–N 1.72 Å, order 1.11"], "charges_e": ["Si +0.34"], "dipole_D": 1.06, "symmetry_number": 1}, "Ir(N(CH3)2)(CO)3": {"spin": "singlet", "reacting_bonds": ["Ir–N 1.98 Å, order 0.78"], "charges_e": ["Ir +0.05"], "dipole_D": 1.33, "symmetry_number": 1}, "SiH3Cl": {"spin": "singlet", "reacting_bonds": ["Si–Cl 2.05 Å, order 1.13"], "charges_e": ["Si +0.34"], "dipole_D": 1.34, "symmetry_number": 3}}, "reaction_enthalpy_at_298_K_kJ_mol": {"ωB97M-V": 61.5, "PW6B95-D3(BJ)": 52.9, "PBE0-D3(BJ)": 46.6, "r²SCAN-D4": 33.0, "CCSD(T)": 45.3, "range": "28.5 kJ/mol, 60% of their mean size", "signs": "agree"}, "of_which_zero_point_kJ_mol": 0.5, "reaction_entropy_at_298_K_J_mol_K": -21.6, "ωB97M-V_reaction_free_energy_at_1_bar_kJ_mol": {"100 °C": 69.7, "200 °C": 72.0, "300 °C": 74.4, "400 °C": 76.8}, "paths": [{"whole_spin": "singlet", "tries": 240, "path": "The lowest found. A lower one may exist.", "stages": [{"saddle_between": "the reactants' complex and the products' complex, by descents in DFT", "imaginary_mode_cm-1": "32i", "enthalpy_over_the_free_reactants_at_298_K_kJ_mol": {"ωB97M-V": 44.2, "PW6B95-D3(BJ)": 39.0, "PBE0-D3(BJ)": 35.0, "r²SCAN-D4": 24.8, "range": "19.4 kJ/mol, 54% of their mean size", "signs": "agree"}, "of_which_zero_point_kJ_mol": 4.9, "entropy_at_298_K_J_mol_K": -194.1, "parting": ["Ir–Cl 3.21 Å, order 0.07", "Si–N 2.85 Å, order 0.11"], "forming": ["Ir–N 2.02 Å, order 0.59", "Si–Cl 2.07 Å, order 1.05"], "other_bonds_between_the_two": ["C–N 3.90 Å, order 0.12"], "charge_on_the_first_reactants_atoms_e": 0.08, "structure_Å": "Ir 0.00 0.00 0.00; C -1.45 1.16 -0.39; O -2.35 1.82 -0.63; C 0.59 0.12 -1.83; O 0.99 0.32 -2.88; C 0.03 0.66 1.80; O 0.09 1.16 2.82; Cl -1.65 -2.68 -0.65; C 1.98 -2.19 -0.66; H 2.89 -1.63 -0.97; H 2.31 -3.19 -0.33; H 1.34 -2.34 -1.54; N 1.25 -1.53 0.42; C 2.04 -1.58 1.64; H 2.35 -2.63 1.84; H 1.46 -1.24 2.51; H 2.96 -0.98 1.58; Si -0.79 -3.39 1.10; H 0.50 -4.06 0.87; H -1.75 -4.44 1.52; H -0.78 -2.36 2.16"}]}], "rates": {"°C": [100, 200, 300, 400], "log10_rate_constant_cm3_per_molecule_and_s": {"ωB97M-V": [-22.8, -21.4, -20.5, -19.8], "PW6B95-D3(BJ)": [-22.1, -20.8, -20.0, -19.4], "PBE0-D3(BJ)": [-21.5, -20.4, -19.6, -19.0], "r²SCAN-D4": [-20.1, -19.3, -18.7, -18.3], "range": [2.7, 2.1, 1.8, 1.5]}, "ωB97M-V_log10_chance_per_collision": [-13.3, -11.9, -11.0, -10.3], "ωB97M-V_limited_at_300_°C_by": "a saddle", "ωB97M-V_tunnelling_factor_at_the_highest_saddle": [1.0, 1.0, 1.0, 1.0]}, "run_times": ["search over shapes, conformers and spins, with the learned potential OrbMol-v2, 4 runs (5 to 16 atoms): 12 to 59 s each on 4 vCPUs (AMD EPYC, Intel Xeon).", "ωB97X-D3(BJ) relaxations and vibrations, and single points in four functionals, in PySCF (8 atoms): 3,676 s on 16 vCPUs (Intel Xeon).", "ωB97X-D3(BJ) relaxations and vibrations, and single points in four functionals, in PySCF, 2 runs (5 to 13 atoms): 37 to 245 s each on 4 vCPUs (AMD EPYC).", "ωB97X-D3(BJ) relaxations and vibrations, and single points in four functionals, in PySCF (16 atoms): 1,113 s on 8 vCPUs (AMD EPYC).", "search for a reaction's path, with the learned potential OrbMol-v2, 3 runs (21 atoms): 839 to 1,212 s each on 16 vCPUs (AMD EPYC).", "ωB97X-D3(BJ) saddle search and vibrations, and single points in four functionals, in PySCF (21 atoms): 9,068 s on 16 vCPUs (AMD EPYC).", "ωB97X-D3(BJ) relaxation of a complex, in PySCF (21 atoms): 2,569 s on 16 vCPUs (AMD EPYC).", "CCSD(T) in a triple-zeta basis, and MP2 in that and a quadruple-zeta one, in PySCF (8 atoms): 1,254 s on 16 vCPUs (AMD EPYC).", "CCSD(T) in a triple-zeta basis, and MP2 in that and a quadruple-zeta one, in PySCF (13 atoms): 349 s on 8 vCPUs (AMD EPYC).", "CCSD(T) in a triple-zeta basis, and MP2 in that and a quadruple-zeta one, in PySCF (16 atoms): 3,580 s on 32 vCPUs (AMD EPYC).", "CCSD(T) in a triple-zeta basis, and MP2 in that and a quadruple-zeta one, in PySCF (5 atoms): 24 s on 4 vCPUs (AMD EPYC)."]}